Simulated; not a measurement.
{"material": "P31c Ge₃N₄(10-10) on F-43m InP(110)", "family": "junctions of semiconductors and insulators", "design": {"substrate": "InP", "film": "Ge3N4", "fit": 1}, "method": "One abrupt interface between two stoichiometric slabs in vacuum, at 0 K, with the film strained to the substrate. Indices are on the axes of each space group's standard setting. Each crystal was relaxed beforehand in r²SCAN+rVV10 in VASP. The learned potential PET-MAD ranked its faces and endings, and with D3 chose the arrangement, and but for magnetic metals and some other magnets set the film's thinning and inner displacements and each slab's far face, which DFT holds as they are. r²SCAN+rVV10 in our DFT code (PAW, 480 eV, dipole correction) relaxed up to 6 Å on each side of the interface, and the same atoms of each slab alone, for up to three pairs of endings. The values are those of the pair with the highest work of separation less the cost of its two cuts, which is the potential's less what the bare slabs gain in DFT. Band edges are those of the unstrained bulk crystals in HSE06, plus any spin–orbit shift from r²SCAN in VASP, lined up by the atoms' potentials in each slab's middle, and followed to the interface along any field there.", "check_against_measurements": {"summary": "The valence offsets were compared with published measurements on 103 pairs, whatever face was measured, and the conduction offsets on 40, many of them derived from measured gaps. They were 0.91 and 0.93 eV off (root mean square). Half of the valence offsets were within 0.38 eV, but 19 missed by over 1 eV, and the worst by 3.9 eV. Sorted afterwards, those with a face that is said to be made neutral by a partly filled plane, or with a warning of a field, did no better than predicting no change, and those with a gap of over 6 eV were about 1.2 eV off. The work and the dipole are unchecked. About a fifth of the library was added after this comparison: most of its magnets, ordered alloys and semimetals, every crystal of over 24 atoms, and those with Pr, Nd or a noble gas.", "properties": {"valence offset": {"bar": "missed, with a mean error in a change of 0.92 eV, against a bar of 0.35 and 1.76 for predicting no change", "least_change_taken_as_resolved": "0.95 eV"}, "conduction offset": {"bar": "missed, with a mean error in a change of 0.70 eV, against a bar of 0.35 and 1.42 for predicting no change", "least_change_taken_as_resolved": "0.95 eV"}}}, "known_limit": "Our DFT code often warns that a k-mesh, which is shifted off Γ, lacks the crystal's symmetry. For 107 bulk crystals with that warning, the HSE06 gaps were within 0.1 eV of VASP's. Its effect on the slabs is untested.", "warnings": ["Only those faces of Ge₃N₄ that have small cells were tried, so it may have one of lower energy.", "Nothing tests how far the two crystals would react in time, or whether this interface could be grown. Other faces, endings or oxygen contents can give very different values."], "caution": "Some of these results are doubtful; see the notes after them.", "substrate": {"formula": "InP", "space_group": "F-43m", "lattice_lengths_A": [5.886, 5.886, 5.886], "face": "(110)", "cells_in_the_ending": 1, "outer_planes_before_relaxing": "InP, InP at 2.1 Å", "on_the_relaxed_bare_face": "each element's outermost atom lies at a depth of 0.0 Å for P and 0.7 Å for In", "hse06_gap_eV": 1.38, "r2scan_rvv10_gap_without_spin_orbit_coupling_eV": 1.06, "spin_orbit_coupling_included": true, "bare_ionisation_energy_eV": 5.62, "bare_electron_affinity_eV": 4.23}, "film": {"formula": "Ge3N4", "space_group": "P31c", "lattice_lengths_A": [8.207, 8.207, 5.936], "face": "(10-10)", "cells_in_the_ending": 1, "outer_planes_before_relaxing": "Ge, GeN at 0.7 Å, N₄ at 1.3 Å, Ge at 1.8 Å (the cut goes through a plane of Ge₂, and leaves it partly filled, with Ge)", "on_the_relaxed_bare_face": "each element's outermost atom lies at a depth of 0.0 Å for Ge and 0.2 Å for N", "note": "The lattice lengths are the unstrained crystal's, and the bare levels the strained film's.", "hse06_gap_eV": 3.82, "r2scan_rvv10_gap_without_spin_orbit_coupling_eV": 2.77, "spin_orbit_coupling_included": true, "bare_ionisation_energy_eV": 6.6, "bare_electron_affinity_eV": 2.78}, "fit": "1 cell of Ge₃N₄(10-10) on 2 of InP(110), with [0001] along [001], in 49.0 Å² and 128 atoms; the film is strained by +1.4% and −0.8% in the plane and −0.2% along its normal", "values": {"valence_offset_eV": -1.52, "conduction_offset_eV": 0.92, "work_of_separation_J_per_m2": 1.65, "shortest_distance_across_A": 1.72, "interface_dipole_eV": -0.54, "alignment": "straddling (type I), with the lower conduction edge in InP and the higher valence edge in InP"}, "standard_errors": {}, "definitions": {"valence_offset_eV": "The film's valence edge less the substrate's.", "conduction_offset_eV": "The film's conduction edge less the substrate's.", "work_of_separation_J_per_m2": "The energy to part the interface into two relaxed slabs, with the film still strained.", "shortest_distance_across_A": "The shortest distance between an atom of the substrate and one of the film.", "interface_dipole_eV": "How far joining raises the film's levels against the substrate's, from where a common vacuum level puts them."}, "search": ["the learned potential PET-MAD, with D3's dispersion, relaxed 32 placings, and has a work of separation of 1.59 J/m² for this one", "InP ends, before relaxing and in one cell of its face, in InP, InP at 2.1 Å", "Ge₃N₄ ends, before relaxing and in one cell of its face, in Ge, GeN at 0.7 Å, N₄ at 1.3 Å, Ge at 1.8 Å (the cut goes through a plane of Ge₂, and leaves it partly filled, with Ge)"], "other_endings": [], "bonding": "shortest distance across 1.72 Å (N–P, the film's atom first); contacts within 1.17 times their covalent radii and 0.7 Å of both atoms' shortest: N–P 4.1 per nm² at 1.72–1.73 Å, Ge–P 2.0 per nm² at 2.23 Å, N–In 2.0 per nm² at 2.27 Å", "structure": {"cell_A": [[0.0, 5.886, 0.0], [-8.324, 0.0, 0.0], [0.0, 0.0, 56.0]], "symbols": "In P In P In P In P In P In P In P In P In P In P In P In P In P In P In P In P In P In P In P In P In P In P Ge Ge N N N N N Ge Ge Ge Ge N N N N N N Ge Ge Ge Ge N N N N N Ge Ge Ge Ge N N N N N Ge Ge Ge Ge N N N N N N Ge Ge Ge Ge N N N N N Ge Ge Ge Ge N N N N N Ge Ge Ge Ge N N N N N N Ge Ge Ge Ge N N N N N Ge Ge", "substrate_atoms": 44, "positions_from_the_learned_potential_A": [[-4.16, 5.47, 7.3], [-2.08, 4.23, 6.64], [-2.08, 2.93, 8.86], [-4.16, 1.47, 8.96], [-4.16, 5.87, 11.05], [-2.08, 4.38, 10.99], [-2.08, 2.94, 13.1], [-4.16, 1.47, 13.1], [-4.16, 0.0, 15.18], [-2.08, 4.41, 15.18], [-2.08, 2.94, 17.26], [-4.16, 1.47, 17.26], [-4.16, 0.0, 19.34], [-2.08, 4.41, 19.34], [-2.08, 2.94, 21.42], [-4.16, 1.47, 21.42], [-4.18, 0.03, 23.58], [-2.1, 4.47, 23.44], [-2.09, 3.03, 25.54], [-4.08, 1.47, 25.79], [-3.79, 0.62, 28.29], [-3.62, 3.8, 28.86], [-0.0, 5.47, 7.3], [-6.24, 4.23, 6.64], [-6.24, 2.93, 8.86], [-8.32, 1.47, 8.96], [-8.32, 5.87, 11.05], [-6.24, 4.38, 10.99], [-6.24, 2.94, 13.1], [0.0, 1.47, 13.1], [0.0, 0.0, 15.18], [-6.24, 4.41, 15.18], [-6.24, 2.94, 17.26], [0.0, 1.47, 17.26], [0.0, 0.0, 19.34], [-6.24, 4.41, 19.34], [-6.24, 2.94, 21.42], [0.0, 1.47, 21.42], [-8.3, 0.0, 23.48], [-6.23, 4.37, 23.51], [-6.25, 2.8, 25.58], [-0.1, 1.45, 25.58], [-0.68, 5.18, 26.92], [-6.44, 4.79, 27.1], [-0.11, 3.61, 49.36], [-6.72, 0.53, 48.62], [-8.14, 5.39, 49.17], [-7.48, 2.28, 48.71], [-5.11, 0.04, 48.98], [-1.83, 3.8, 48.77], [-2.51, 0.92, 48.37], [-1.36, 5.5, 48.1], [-2.31, 2.52, 47.53], [-7.53, 2.46, 46.8], [-4.19, 0.59, 47.55], [-3.99, 2.37, 46.82], [-6.69, 0.85, 46.68], [-0.91, 5.38, 46.32], [-0.94, 2.5, 46.29], [-6.6, 3.9, 46.29], [-3.88, 5.24, 46.16], [-4.82, 3.66, 45.82], [-7.5, 5.4, 45.74], [-2.33, 5.42, 45.18], [-1.27, 2.5, 44.52], [-2.27, 3.94, 44.11], [-2.21, 1.0, 44.09], [-5.08, 3.31, 44.0], [-7.44, 5.28, 43.92], [-8.0, 2.35, 43.6], [-6.76, 3.68, 43.31], [-3.65, 3.68, 42.91], [-7.81, 0.73, 42.71], [-2.6, 0.73, 42.3], [-3.84, 5.29, 42.02], [-3.28, 2.34, 41.7], [-0.92, 0.37, 41.62], [-6.38, 3.94, 41.53], [-6.43, 0.99, 41.51], [-5.41, 5.44, 41.07], [-6.49, 2.49, 40.44], [-3.34, 2.5, 39.87], [-0.68, 0.76, 39.84], [-8.12, 2.36, 39.59], [-2.43, 1.01, 39.28], [-5.07, 5.43, 39.26], [-5.07, 2.48, 39.26], [-2.43, 3.95, 39.25], [-8.13, 5.31, 38.94], [-0.68, 3.7, 38.69], [-3.33, 5.44, 38.65], [-6.49, 5.43, 38.09], [-5.41, 2.49, 37.46], [-6.43, 3.94, 37.02], [-6.37, 1.0, 37.0], [-0.92, 3.31, 36.91], [-3.28, 5.28, 36.82], [-3.84, 2.35, 36.5], [-2.6, 3.68, 36.22], [-7.81, 3.68, 35.81], [-3.64, 0.73, 35.62], [-6.76, 0.73, 35.21], [-8.0, 5.29, 34.93], [-7.44, 2.34, 34.61], [-5.08, 0.37, 34.53], [-2.21, 3.94, 34.44], [-2.27, 0.99, 34.42], [-1.26, 5.44, 34.01], [-2.27, 2.49, 33.34], [-7.47, 2.5, 32.79], [-4.78, 0.8, 32.77], [-3.91, 2.39, 32.49], [-6.52, 1.05, 32.13], [-0.9, 5.42, 32.22], [-0.87, 2.48, 32.13], [-6.52, 3.98, 32.29], [-3.88, 5.37, 31.87], [-4.78, 3.78, 31.69], [-7.49, 5.42, 31.74], [-2.25, 5.47, 30.96], [-1.2, 2.41, 30.3], [-2.3, 3.89, 29.95], [-2.16, 0.96, 29.77], [-5.0, 3.58, 29.86], [-7.49, 5.42, 29.91], [-7.79, 2.44, 29.51], [-6.73, 3.92, 29.14], [-6.57, 1.03, 29.31]], "relaxed_positions_A": [[-4.16, 5.47, 7.3], [-2.08, 4.23, 6.64], [-2.08, 2.93, 8.86], [-4.16, 1.47, 8.96], [-4.16, 5.87, 11.05], [-2.08, 4.38, 10.99], [-2.08, 2.94, 13.1], [-4.16, 1.47, 13.1], [-4.16, 0.0, 15.18], [-2.08, 4.41, 15.18], [-2.08, 2.94, 17.26], [-4.16, 1.47, 17.26], [-4.16, 0.0, 19.34], [-2.08, 4.41, 19.34], [-2.08, 2.94, 21.42], [-4.16, 1.47, 21.42], [-4.16, 0.03, 23.58], [-2.1, 4.45, 23.46], [-2.1, 3.09, 25.62], [-4.07, 1.48, 25.77], [-3.78, 0.54, 28.22], [-3.62, 3.79, 28.85], [-0.0, 5.47, 7.3], [-6.24, 4.23, 6.64], [-6.24, 2.93, 8.86], [-8.32, 1.47, 8.96], [-8.32, 5.87, 11.05], [-6.24, 4.38, 10.99], [-6.24, 2.94, 13.1], [0.0, 1.47, 13.1], [0.0, 0.0, 15.18], [-6.24, 4.41, 15.18], [-6.24, 2.94, 17.26], [0.0, 1.47, 17.26], [0.0, 0.0, 19.34], [-6.24, 4.41, 19.34], [-6.24, 2.94, 21.42], [0.0, 1.47, 21.42], [-8.32, 0.01, 23.5], [-6.24, 4.39, 23.51], [-6.25, 2.79, 25.55], [-0.12, 1.47, 25.61], [-0.64, 5.2, 26.96], [-6.41, 4.77, 27.1], [-0.11, 3.61, 49.37], [-6.72, 0.53, 48.63], [-8.14, 5.39, 49.18], [-7.48, 2.28, 48.72], [-5.11, 0.05, 48.98], [-1.83, 3.8, 48.78], [-2.51, 0.92, 48.38], [-1.36, 5.5, 48.11], [-2.31, 2.52, 47.54], [-7.53, 2.46, 46.81], [-4.19, 0.59, 47.55], [-3.99, 2.37, 46.83], [-6.69, 0.86, 46.69], [-0.91, 5.38, 46.33], [-0.94, 2.5, 46.3], [-6.6, 3.9, 46.29], [-3.88, 5.24, 46.17], [-4.82, 3.67, 45.83], [-7.5, 5.41, 45.75], [-2.33, 5.42, 45.19], [-1.27, 2.5, 44.52], [-2.27, 3.94, 44.12], [-2.21, 1.0, 44.1], [-5.08, 3.32, 44.01], [-7.44, 5.29, 43.93], [-8.0, 2.35, 43.61], [-6.76, 3.68, 43.32], [-3.64, 3.68, 42.92], [-7.81, 0.74, 42.72], [-2.6, 0.74, 42.31], [-3.84, 5.29, 42.03], [-3.28, 2.34, 41.71], [-0.92, 0.37, 41.63], [-6.37, 3.95, 41.54], [-6.43, 1.0, 41.52], [-5.41, 5.44, 41.08], [-6.49, 2.49, 40.45], [-3.34, 2.5, 39.88], [-0.68, 0.77, 39.85], [-8.12, 2.37, 39.6], [-2.43, 1.01, 39.29], [-5.07, 5.43, 39.27], [-5.07, 2.49, 39.27], [-2.43, 3.95, 39.26], [-8.13, 5.31, 38.95], [-0.68, 3.71, 38.7], [-3.33, 5.44, 38.66], [-6.49, 5.43, 38.1], [-5.41, 2.5, 37.47], [-6.43, 3.94, 37.03], [-6.37, 1.0, 37.0], [-0.92, 3.32, 36.92], [-3.28, 5.29, 36.83], [-3.84, 2.35, 36.51], [-2.6, 3.68, 36.23], [-7.81, 3.68, 35.82], [-3.64, 0.74, 35.63], [-6.76, 0.74, 35.22], [-8.0, 5.29, 34.94], [-7.44, 2.34, 34.62], [-5.08, 0.37, 34.54], [-2.21, 3.95, 34.45], [-2.27, 1.0, 34.43], [-1.26, 5.44, 34.01], [-2.27, 2.5, 33.34], [-7.47, 2.5, 32.79], [-4.78, 0.79, 32.77], [-3.92, 2.39, 32.51], [-6.52, 1.04, 32.15], [-0.9, 5.43, 32.22], [-0.87, 2.49, 32.14], [-6.51, 3.98, 32.29], [-3.88, 5.37, 31.87], [-4.78, 3.78, 31.68], [-7.49, 5.42, 31.72], [-2.25, 5.48, 30.95], [-1.2, 2.41, 30.29], [-2.31, 3.88, 29.97], [-2.16, 0.96, 29.75], [-5.0, 3.53, 29.86], [-7.48, 5.4, 29.9], [-7.79, 2.43, 29.52], [-6.72, 3.91, 29.13], [-6.56, 1.03, 29.3]], "largest_force_eV_per_A": 0.065}, "notes_on_the_results": {"warnings": ["Alone, the slab of Ge₃N₄ has states deep in its gap, as a face that isn't fully reconstructed does. Its bare levels, the dipole and the work may therefore be far from a real surface's, and so may the line-up where the crystals hardly bond.", "The joined cell has rearranged, moving an atom of P in InP by 2.0 Å and an atom of Ge in Ge₃N₄ by 1.5 Å, and another search could end elsewhere.", "The crystals have begun to react or mix, and the values include that. These atoms have lost at least half of their shortest bonds to their own crystal, and are bonded to the other: 1 P of InP (from In to N)."]}, "run_times": ["structure search with the learned potential PET-MAD and D3 (128 atoms): 528 s on 16 vCPUs (AMD EPYC).", "r²SCAN+rVV10 potentials and edges of a bulk crystal in our DFT code, 2 runs (2 to 28 atoms): 13 to 26 s each on 16 vCPUs (AMD EPYC, Intel Xeon).", "HSE06 band edges of a bulk crystal in our DFT code (2 atoms): 19 s on 16 vCPUs (Intel Xeon).", "HSE06 band edges of a bulk crystal in our DFT code (28 atoms): 16 s on 60 vCPUs (AMD EPYC).", "r²SCAN+rVV10 relaxation of a slab in our DFT code, 3 runs (44 to 128 atoms): 33 to 325 s each on 16 vCPUs (AMD EPYC).", "r²SCAN+rVV10 single point of a slab in our DFT code, 3 runs (44 to 128 atoms): 22 to 146 s each on 16 vCPUs (AMD EPYC)."]}